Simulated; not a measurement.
{"material": "C2/c MgGeO₃(11-1) on R-3m YOF(0001)", "family": "junctions of semiconductors and insulators", "design": {"substrate": "YOF", "film": "MgGeO3", "fit": 1}, "method": "One abrupt interface between two stoichiometric slabs in vacuum, at 0 K, with the film strained to the substrate. Indices are on the axes of each space group's standard setting. Each crystal was relaxed beforehand in r²SCAN+rVV10 in VASP. The learned potential PET-MAD ranked its faces and endings, and with D3 chose the arrangement, and but for magnetic metals and some other magnets set the film's thinning and inner displacements and each slab's far face, which DFT holds as they are. r²SCAN+rVV10 in our DFT code (PAW, 480 eV, dipole correction) relaxed up to 6 Å on each side of the interface, and the same atoms of each slab alone, for up to three pairs of endings. The values are those of the pair with the highest work of separation less the cost of its two cuts, which is the potential's less what the bare slabs gain in DFT. Band edges are those of the unstrained bulk crystals in HSE06, plus any spin–orbit shift from r²SCAN in VASP, lined up by the atoms' potentials in each slab's middle, and followed to the interface along any field there.", "check_against_measurements": {"summary": "The valence offsets were compared with published measurements on 103 pairs, whatever face was measured, and the conduction offsets on 40, many of them derived from measured gaps. They were 0.91 and 0.93 eV off (root mean square). Half of the valence offsets were within 0.38 eV, but 19 missed by over 1 eV, and the worst by 3.9 eV. Sorted afterwards, those with a face that is said to be made neutral by a partly filled plane, or with a warning of a field, did no better than predicting no change, and those with a gap of over 6 eV were about 1.2 eV off. The work and the dipole are unchecked. About a fifth of the library was added after this comparison: most of its magnets, ordered alloys and semimetals, every crystal of over 24 atoms, and those with Pr, Nd or a noble gas.", "properties": {"valence offset": {"bar": "missed, with a mean error in a change of 0.92 eV, against a bar of 0.35 and 1.76 for predicting no change", "least_change_taken_as_resolved": "0.95 eV"}, "conduction offset": {"bar": "missed, with a mean error in a change of 0.70 eV, against a bar of 0.35 and 1.42 for predicting no change", "least_change_taken_as_resolved": "0.95 eV"}}}, "known_limit": "Our DFT code often warns that a k-mesh, which is shifted off Γ, lacks the crystal's symmetry. For 107 bulk crystals with that warning, the HSE06 gaps were within 0.1 eV of VASP's. Its effect on the slabs is untested.", "warnings": ["Nothing tests how far the two crystals would react in time, or whether this interface could be grown. Other faces, endings or oxygen contents can give very different values."], "caution": "Some of these results are doubtful; see the notes after them.", "substrate": {"formula": "YOF", "space_group": "R-3m", "lattice_lengths_A": [3.786, 3.786, 18.832], "face": "(0001)", "cells_in_the_ending": 1, "outer_planes_before_relaxing": "F, Y at 1.0 Å, O at 1.6 Å", "on_the_relaxed_bare_face": "each element's outermost atom lies at a depth of 0.0 Å for F, 1.1 Å for Y and 1.6 Å for O", "hse06_gap_eV": 6.66, "r2scan_rvv10_gap_without_spin_orbit_coupling_eV": 5.47, "spin_orbit_coupling_included": true, "bare_ionisation_energy_eV": 7.54, "bare_electron_affinity_eV": 0.88}, "film": {"formula": "MgGeO3", "space_group": "C2/c", "lattice_lengths_A": [9.559, 8.865, 5.145], "face": "(11-1)", "cells_in_the_ending": 1, "outer_planes_before_relaxing": "GeO, MgO at 0.7 Å, GeO₂ at 1.3 Å, O₂ at 1.9 Å (the cut goes through a plane of Ge₂O₂, and leaves it partly filled, with GeO)", "on_the_relaxed_bare_face": "each element's outermost atom lies at a depth of 0.0 Å for O, 0.5 Å for Mg and 0.7 Å for Ge", "note": "The lattice lengths are the unstrained crystal's, and the bare levels the strained film's.", "hse06_gap_eV": 4.59, "r2scan_rvv10_gap_without_spin_orbit_coupling_eV": 3.4, "spin_orbit_coupling_included": true, "bare_ionisation_energy_eV": 8.28, "bare_electron_affinity_eV": 3.69}, "fit": "1 cell of MgGeO₃(11-1) on 4 of YOF(0001), with [1-10] along [10-10], in 49.7 Å² and 172 atoms; the film is strained by +1.1% and −2.7% in the plane and +0.7% along its normal", "values": {"valence_offset_eV": -0.54, "conduction_offset_eV": -2.62, "work_of_separation_J_per_m2": 0.92, "shortest_distance_across_A": 1.99, "interface_dipole_eV": 0.2, "alignment": "staggered (type II), with the lower conduction edge in MgGeO₃ and the higher valence edge in YOF"}, "standard_errors": {}, "definitions": {"valence_offset_eV": "The film's valence edge less the substrate's.", "conduction_offset_eV": "The film's conduction edge less the substrate's.", "work_of_separation_J_per_m2": "The energy to part the interface into two relaxed slabs, with the film still strained.", "shortest_distance_across_A": "The shortest distance between an atom of the substrate and one of the film.", "interface_dipole_eV": "How far joining raises the film's levels against the substrate's, from where a common vacuum level puts them."}, "search": ["the learned potential PET-MAD, with D3's dispersion, relaxed 32 placings, and has a work of separation of 0.96 J/m² for this one", "YOF ends, before relaxing and in one cell of its face, in F, Y at 1.0 Å, O at 1.6 Å", "MgGeO₃ ends, before relaxing and in one cell of its face, in GeO, MgO at 0.7 Å, GeO₂ at 1.3 Å, O₂ at 1.9 Å (the cut goes through a plane of Ge₂O₂, and leaves it partly filled, with GeO)"], "other_endings": [], "bonding": "shortest distance across 1.99 Å (Mg–F, the film's atom first); contacts within 1.17 times their covalent radii and 0.7 Å of both atoms' shortest: Mg–F 4.0 per nm² at 1.99–2.10 Å, O–Y 4.0 per nm² at 2.47–2.56 Å", "structure": {"cell_A": [[0.0, 6.558, 0.0], [-7.572, 0.0, 0.0], [0.0, 0.0, 53.76]], "symbols": "F Y O O Y F F Y O O Y F F Y O O Y F F Y O O Y F F Y O O Y F F Y O O Y F F Y O O Y F F Y O O Y F F Y O O Y F F Y O O Y F F Y O O Y F F Y O O Y F O Ge O Mg O O Ge O O Mg Mg O O Ge O O Mg O O Ge Ge O O Mg O O Ge O O Mg Mg O O Ge O O Mg O O Ge Ge O O Mg O O Ge O O Mg Mg O O Ge O O Mg O O Ge Ge O O Mg O O Ge O O Mg Mg O O Ge O O Mg O O Ge Ge O O Mg O O Ge O O Mg Mg O O Ge O O Mg O Ge O", "substrate_atoms": 72, "positions_from_the_learned_potential_A": [[-1.89, 1.1, 7.15], [-3.79, 2.19, 8.21], [-3.78, 0.0, 8.78], [-3.79, 2.19, 10.46], [-5.68, 3.28, 11.03], [-1.89, 1.09, 12.09], [-1.89, 3.28, 13.44], [-1.89, 1.09, 14.49], [-3.79, 2.19, 15.04], [-1.89, 1.09, 16.76], [-3.79, 2.19, 17.32], [-3.79, 0.0, 18.36], [-3.78, 2.18, 19.73], [-5.65, 3.3, 20.79], [-1.95, 1.1, 21.39], [-1.86, 3.31, 23.07], [-1.92, 1.11, 23.62], [-3.85, 2.05, 24.59], [-3.78, 4.38, 7.15], [-5.68, 5.46, 8.21], [-5.68, 3.28, 8.78], [-5.68, 5.47, 10.46], [-0.0, 0.0, 11.03], [-3.79, 4.37, 12.09], [-3.79, 6.56, 13.44], [-3.79, 4.37, 14.49], [-5.68, 5.46, 15.04], [-3.79, 4.37, 16.76], [-5.68, 5.46, 17.32], [-5.68, 3.28, 18.36], [-5.67, 5.48, 19.76], [-0.01, 0.0, 20.78], [-3.77, 4.34, 21.36], [-3.81, 6.43, 23.15], [-3.74, 4.29, 23.75], [-6.3, 6.2, 25.14], [-5.68, 1.1, 7.15], [-7.57, 2.19, 8.21], [-7.57, 0.0, 8.78], [-7.57, 2.19, 10.46], [-1.89, 3.28, 11.03], [-5.68, 1.09, 12.09], [-5.68, 3.28, 13.44], [-5.68, 1.09, 14.49], [-7.57, 2.19, 15.04], [-5.68, 1.09, 16.76], [-7.57, 2.19, 17.32], [-7.57, 0.0, 18.36], [-0.01, 2.16, 19.76], [-1.9, 3.28, 20.78], [-5.65, 1.13, 21.37], [-5.66, 3.39, 23.13], [-5.67, 1.12, 23.59], [-7.5, 2.07, 24.62], [-7.57, 4.38, 7.15], [-1.89, 5.46, 8.21], [-1.89, 3.28, 8.78], [-1.89, 5.47, 10.46], [-3.79, 0.0, 11.03], [-7.57, 4.37, 12.09], [-0.0, 6.56, 13.44], [-7.57, 4.37, 14.49], [-1.89, 5.46, 15.04], [-0.0, 4.37, 16.76], [-1.89, 5.46, 17.32], [-1.89, 3.28, 18.36], [-1.89, 5.48, 19.76], [-3.79, 6.52, 20.82], [-7.56, 4.35, 21.33], [-0.03, 0.0, 22.95], [-7.57, 4.41, 23.61], [-1.65, 5.64, 24.83], [-2.77, 4.12, 46.61], [-4.41, 4.61, 45.9], [-5.26, 3.22, 46.45], [-4.55, 1.47, 46.13], [-3.91, 6.25, 46.08], [-0.32, 2.42, 46.04], [-1.8, 3.09, 45.64], [-6.26, 5.22, 45.21], [-2.88, 1.82, 45.09], [-2.21, 6.43, 44.91], [-6.56, 3.19, 44.89], [-5.6, 1.4, 44.43], [-1.5, 4.36, 44.33], [-6.58, 6.54, 44.11], [-0.64, 0.41, 43.84], [-4.27, 4.04, 43.95], [-3.91, 1.99, 43.38], [-3.24, 0.01, 43.13], [-7.11, 3.19, 42.81], [-4.29, 5.27, 42.68], [-1.19, 3.89, 42.65], [-5.93, 5.89, 42.5], [-2.26, 2.58, 42.25], [-1.59, 0.58, 42.05], [-1.06, 5.23, 41.6], [-4.82, 2.07, 41.63], [-6.46, 2.4, 41.35], [-3.85, 4.75, 41.01], [-0.01, 1.17, 40.87], [-6.96, 5.74, 40.64], [-3.34, 2.71, 40.48], [-2.71, 0.73, 40.24], [-6.44, 3.71, 40.1], [-3.84, 6.06, 39.77], [-5.46, 6.5, 39.51], [-1.66, 3.25, 39.47], [-1.1, 1.34, 39.1], [-0.48, 5.89, 38.88], [-4.35, 2.55, 38.57], [-1.53, 4.6, 38.43], [-6.0, 3.24, 38.41], [-3.19, 5.29, 38.27], [-7.06, 1.94, 37.96], [-6.43, 6.5, 37.75], [-5.87, 4.59, 37.37], [-2.07, 1.34, 37.33], [-3.7, 1.78, 37.07], [-1.09, 4.13, 36.74], [-4.82, 0.56, 36.6], [-4.2, 5.13, 36.37], [-0.58, 2.1, 36.2], [-7.52, 0.11, 35.97], [-3.68, 3.09, 35.83], [-1.08, 5.44, 35.5], [-2.7, 5.88, 35.24], [-6.47, 2.63, 35.2], [-5.92, 0.72, 34.82], [-5.29, 5.28, 34.61], [-1.59, 1.93, 34.3], [-6.35, 3.98, 34.16], [-3.24, 2.62, 34.14], [-0.43, 4.67, 34.0], [-4.3, 1.33, 33.69], [-3.67, 5.89, 33.47], [-3.11, 3.97, 33.1], [-6.88, 0.72, 33.06], [-0.93, 1.16, 32.8], [-5.9, 3.51, 32.47], [-2.06, 6.5, 32.33], [-1.44, 4.51, 32.1], [-5.39, 1.48, 31.93], [-4.76, 6.05, 31.7], [-0.92, 2.48, 31.56], [-5.86, 4.81, 31.22], [-7.5, 5.15, 30.95], [-3.73, 1.98, 30.93], [-3.18, 0.07, 30.54], [-2.49, 4.63, 30.32], [-6.41, 1.35, 30.04], [-3.58, 3.34, 29.91], [-0.49, 1.97, 29.88], [-5.21, 4.05, 29.73], [-1.53, 0.64, 29.52], [-0.8, 5.21, 29.2], [-0.5, 3.19, 28.63], [-4.17, 0.2, 28.7], [-5.78, 0.71, 28.44], [-3.31, 2.86, 28.21], [-6.71, 5.82, 28.11], [-5.66, 4.13, 27.53], [-2.56, 0.78, 27.78], [-1.91, 5.39, 27.57], [-6.04, 2.04, 27.31], [-2.83, 4.08, 26.94], [-4.27, 4.57, 26.16], [-0.94, 1.01, 26.77], [-0.24, 5.84, 26.38], [-7.06, 4.05, 26.12], [-0.23, 2.57, 26.62], [-1.87, 3.12, 25.9]], "relaxed_positions_A": [[-1.89, 1.1, 7.15], [-3.79, 2.19, 8.21], [-3.78, 0.0, 8.78], [-3.79, 2.19, 10.46], [-5.68, 3.28, 11.03], [-1.89, 1.09, 12.09], [-1.89, 3.28, 13.44], [-1.89, 1.09, 14.49], [-3.79, 2.19, 15.04], [-1.89, 1.09, 16.76], [-3.79, 2.19, 17.32], [-3.79, 0.0, 18.36], [-3.78, 2.17, 19.71], [-5.66, 3.3, 20.78], [-1.95, 1.1, 21.38], [-1.86, 3.31, 23.04], [-1.91, 1.1, 23.61], [-3.84, 2.05, 24.57], [-3.78, 4.38, 7.15], [-5.68, 5.46, 8.21], [-5.68, 3.28, 8.78], [-5.68, 5.47, 10.46], [-0.0, 0.0, 11.03], [-3.79, 4.37, 12.09], [-3.79, 6.56, 13.44], [-3.79, 4.37, 14.49], [-5.68, 5.46, 15.04], [-3.79, 4.37, 16.76], [-5.68, 5.46, 17.32], [-5.68, 3.28, 18.36], [-5.67, 5.48, 19.74], [-0.01, -0.0, 20.77], [-3.77, 4.34, 21.35], [-3.81, 6.43, 23.13], [-3.73, 4.29, 23.74], [-6.29, 6.23, 25.14], [-5.68, 1.1, 7.15], [-7.57, 2.19, 8.21], [-7.57, 0.0, 8.78], [-7.57, 2.19, 10.46], [-1.89, 3.28, 11.03], [-5.68, 1.09, 12.09], [-5.68, 3.28, 13.44], [-5.68, 1.09, 14.49], [-7.57, 2.19, 15.04], [-5.68, 1.09, 16.76], [-7.57, 2.19, 17.32], [-7.57, 0.0, 18.36], [-0.01, 2.16, 19.73], [-1.9, 3.28, 20.77], [-5.65, 1.12, 21.35], [-5.66, 3.39, 23.11], [-5.67, 1.12, 23.58], [-7.51, 2.07, 24.59], [-7.57, 4.38, 7.15], [-1.89, 5.46, 8.21], [-1.89, 3.28, 8.78], [-1.89, 5.47, 10.46], [-3.79, 0.0, 11.03], [-7.57, 4.37, 12.09], [0.0, 6.56, 13.44], [-7.57, 4.37, 14.49], [-1.89, 5.46, 15.04], [0.0, 4.37, 16.76], [-1.89, 5.46, 17.32], [-1.89, 3.28, 18.36], [-1.89, 5.48, 19.74], [-3.79, 6.52, 20.81], [-7.56, 4.35, 21.31], [-0.02, -0.01, 22.94], [-7.57, 4.39, 23.61], [-1.64, 5.65, 24.81], [-2.77, 4.13, 46.61], [-4.41, 4.62, 45.89], [-5.26, 3.23, 46.45], [-4.54, 1.48, 46.12], [-3.91, 6.25, 46.07], [-0.32, 2.43, 46.04], [-1.8, 3.1, 45.63], [-6.25, 5.23, 45.2], [-2.88, 1.82, 45.09], [-2.21, 6.44, 44.91], [-6.56, 3.2, 44.88], [-5.6, 1.41, 44.42], [-1.5, 4.37, 44.32], [-6.58, 6.55, 44.1], [-0.64, 0.42, 43.84], [-4.27, 4.05, 43.94], [-3.91, 2.0, 43.37], [-3.24, 0.02, 43.12], [-7.11, 3.2, 42.8], [-4.29, 5.27, 42.67], [-1.19, 3.9, 42.64], [-5.93, 5.9, 42.49], [-2.26, 2.59, 42.24], [-1.59, 0.59, 42.04], [-1.06, 5.24, 41.6], [-4.82, 2.08, 41.62], [-6.46, 2.41, 41.34], [-3.85, 4.76, 41.01], [-0.01, 1.18, 40.86], [-6.96, 5.75, 40.63], [-3.34, 2.72, 40.47], [-2.71, 0.74, 40.24], [-6.44, 3.72, 40.09], [-3.84, 6.07, 39.76], [-5.46, 6.51, 39.51], [-1.66, 3.26, 39.46], [-1.1, 1.35, 39.09], [-0.48, 5.9, 38.87], [-4.35, 2.56, 38.56], [-1.53, 4.61, 38.42], [-6.0, 3.25, 38.4], [-3.19, 5.3, 38.26], [-7.06, 1.95, 37.96], [-6.43, 6.51, 37.74], [-5.87, 4.6, 37.37], [-2.07, 1.35, 37.32], [-3.69, 1.79, 37.07], [-1.09, 4.14, 36.73], [-4.82, 0.57, 36.59], [-4.2, 5.14, 36.36], [-0.57, 2.11, 36.19], [-7.52, 0.12, 35.96], [-3.68, 3.1, 35.82], [-1.07, 5.45, 35.49], [-2.7, 5.89, 35.23], [-6.47, 2.64, 35.19], [-5.91, 0.73, 34.82], [-5.29, 5.29, 34.6], [-1.59, 1.94, 34.29], [-6.34, 3.99, 34.15], [-3.24, 2.63, 34.13], [-0.42, 4.68, 33.99], [-4.29, 1.34, 33.68], [-3.67, 5.89, 33.47], [-3.11, 3.98, 33.09], [-6.88, 0.73, 33.05], [-0.93, 1.17, 32.79], [-5.9, 3.52, 32.46], [-2.06, 6.51, 32.32], [-1.43, 4.52, 32.09], [-5.39, 1.49, 31.92], [-4.76, 6.06, 31.69], [-0.92, 2.49, 31.55], [-5.87, 4.82, 31.21], [-7.51, 5.15, 30.94], [-3.73, 1.98, 30.91], [-3.18, 0.07, 30.53], [-2.5, 4.64, 30.32], [-6.41, 1.35, 30.03], [-3.58, 3.35, 29.9], [-0.49, 1.98, 29.87], [-5.21, 4.06, 29.72], [-1.54, 0.65, 29.5], [-0.81, 5.22, 29.19], [-0.51, 3.2, 28.62], [-4.17, 0.2, 28.69], [-5.78, 0.71, 28.43], [-3.32, 2.87, 28.2], [-6.71, 5.83, 28.1], [-5.67, 4.14, 27.51], [-2.57, 0.78, 27.76], [-1.91, 5.4, 27.56], [-6.05, 2.04, 27.29], [-2.83, 4.09, 26.92], [-4.27, 4.57, 26.14], [-0.95, 1.02, 26.75], [-0.24, 5.85, 26.37], [-7.06, 4.06, 26.09], [-0.24, 2.57, 26.61], [-1.87, 3.13, 25.87]], "largest_force_eV_per_A": 0.072}, "notes_on_the_results": {"warnings": ["MgGeO₃'s bare levels, and so the dipole, are those of its partly filled plane, and may be far from a real surface's. So may the line-up, where the crystals hardly bond."]}, "run_times": ["structure search with the learned potential PET-MAD and D3 (172 atoms): 406 s on 16 vCPUs (AMD EPYC).", "r²SCAN+rVV10 potentials and edges of a bulk crystal in our DFT code, 2 runs (6 to 20 atoms): 7 to 11 s each on 16 vCPUs (AMD EPYC).", "HSE06 band edges of a bulk crystal in our DFT code, 2 runs (6 to 20 atoms): 9 to 10 s each on 16 vCPUs (AMD EPYC).", "r²SCAN+rVV10 relaxation of a slab in our DFT code, 3 runs (72 to 172 atoms): 38 to 309 s each on 16 vCPUs (AMD EPYC, Intel Xeon).", "r²SCAN+rVV10 single point of a slab in our DFT code, 3 runs (72 to 172 atoms): 17 to 269 s each on 16 vCPUs (AMD EPYC, Intel Xeon)."]}